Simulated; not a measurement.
{"series": "Interstitial H at the dislocations of Nb", "what_changes": "the dislocation", "about": "These values are gathered from the members' own records, and the series may have further members that aren't given here. A pair of members is compared in the methods that have both. The methods disagree on it if two put it in opposite orders, each by more than any stated margin, and it's otherwise too close to tell if one is within that margin. Signs are counted likewise. A percentage is null where the mean size is within the margin. Agreement between methods doesn't show that they're right.", "quantities": [{"quantity": "the binding energy at the best place found, in eV (positive for attraction)", "methods_and_checks": ["Plane-wave PAW DFT, on periodic arrays of dislocations 1 to 4 nm apart. PBEsol relaxed the structures, or RPBE those of Fe, Co and Ni, and the other methods are single points. This kind of calculation narrowly missed its check against measurements. r²SCAN gave 9 of 13 bindings within a factor of 1.5 (median error 18%), while H in Al, N in Fe, O in Ta and Ag in Al were 36 to 70% too weak. Differences between like cases had 13 of 16 signs right, but a median error of 53%, where 50% was allowed. That covers only the hosts Al, Fe, Ni, Cu, Ag, Ta and W."], "members": [{"member": "1/2⟨111⟩ edge dislocation", "PBEsol": 0.18, "r²SCAN": 0.16, "RPBE": 0.16}, {"member": "1/2⟨111⟩ screw dislocation", "PBEsol": 0.04, "r²SCAN": 0.02, "RPBE": 0.02}, {"member": "1/2⟨111⟩ 71° mixed dislocation", "PBEsol": 0.16, "r²SCAN": 0.14, "RPBE": 0.14}], "agreement": {"margin": 0.03, "all methods": {"on_each_member's_sign": {"agree": 2, "disagree": 0, "too_close_to_tell": 1}, "on_each_pair's_order": {"agree": 2, "disagree": 0, "too_close_to_tell": 1}}, "r²SCAN against PBEsol": {"on_each_member's_sign": {"agree": 2, "disagree": 0, "too_close_to_tell": 1}, "on_each_pair's_order": {"agree": 2, "disagree": 0, "too_close_to_tell": 1}, "mean_difference": -0.02, "mean_absolute_difference_as_percent_of_the_mean_size": 15.8, "mean_absolute_difference_in_changes_between_members_as_percent_of_their_mean_size": 0.0}, "RPBE against PBEsol": {"on_each_member's_sign": {"agree": 2, "disagree": 0, "too_close_to_tell": 1}, "on_each_pair's_order": {"agree": 2, "disagree": 0, "too_close_to_tell": 1}, "mean_difference": -0.02, "mean_absolute_difference_as_percent_of_the_mean_size": 15.8, "mean_absolute_difference_in_changes_between_members_as_percent_of_their_mean_size": 0.0}}}]}